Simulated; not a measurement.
{"material": "Fm-3m K₂Se(111) on P6₃mc BeO(0001)A", "family": "junctions of semiconductors and insulators", "design": {"substrate": "BeO", "film": "K2Se", "fit": 1}, "method": "One abrupt interface between two stoichiometric slabs in vacuum, at 0 K, with the film strained to the substrate. Indices are on the axes of each space group's standard setting. Each crystal was relaxed beforehand in r²SCAN+rVV10 in VASP. The learned potential PET-MAD ranked its faces and endings, and with D3 chose the arrangement, and but for magnetic metals and some other magnets set the film's thinning and inner displacements and each slab's far face, which DFT holds as they are. r²SCAN+rVV10 in our DFT code (PAW, 480 eV, dipole correction) relaxed up to 6 Å on each side of the interface, and the same atoms of each slab alone, for up to three pairs of endings. The values are those of the pair with the highest work of separation less the cost of its two cuts, which is the potential's less what the bare slabs gain in DFT. Band edges are those of the unstrained bulk crystals in HSE06, plus any spin–orbit shift from r²SCAN in VASP, lined up by the atoms' potentials in each slab's middle, and followed to the interface along any field there.", "check_against_measurements": {"summary": "The valence offsets were compared with published measurements on 103 pairs, whatever face was measured, and the conduction offsets on 40, many of them derived from measured gaps. They were 0.91 and 0.93 eV off (root mean square). Half of the valence offsets were within 0.38 eV, but 19 missed by over 1 eV, and the worst by 3.9 eV. Sorted afterwards, those with a face that is said to be made neutral by a partly filled plane, or with a warning of a field, did no better than predicting no change, and those with a gap of over 6 eV were about 1.2 eV off. The work and the dipole are unchecked. About a fifth of the library was added after this comparison: most of its magnets, ordered alloys and semimetals, every crystal of over 24 atoms, and those with Pr, Nd or a noble gas.", "properties": {"valence offset": {"bar": "missed, with a mean error in a change of 0.92 eV, against a bar of 0.35 and 1.76 for predicting no change", "least_change_taken_as_resolved": "0.95 eV"}, "conduction offset": {"bar": "missed, with a mean error in a change of 0.70 eV, against a bar of 0.35 and 1.42 for predicting no change", "least_change_taken_as_resolved": "0.95 eV"}}}, "known_limit": "Our DFT code often warns that a k-mesh, which is shifted off Γ, lacks the crystal's symmetry. For 107 bulk crystals with that warning, the HSE06 gaps were within 0.1 eV of VASP's. Its effect on the slabs is untested.", "warnings": ["Nothing tests how far the two crystals would react in time, or whether this interface could be grown. Other faces, endings or oxygen contents can give very different values."], "caution": "Some of these results are doubtful; see the notes after them.", "substrate": {"formula": "BeO", "space_group": "P6_3mc", "lattice_lengths_A": [2.689, 2.689, 4.366], "face": "(0001)A", "cells_in_the_ending": 4, "outer_planes_before_relaxing": "Be₃, O₄ at 0.5 Å, Be₄ at 2.2 Å, O₄ at 2.7 Å", "on_the_relaxed_bare_face": "each element's outermost atom lies at a depth of 0.0 Å for Be and 0.2 Å for O", "hse06_gap_eV": 9.59, "r2scan_rvv10_gap_without_spin_orbit_coupling_eV": 8.51, "spin_orbit_coupling_included": false, "bare_ionisation_energy_eV": 7.41, "bare_electron_affinity_eV": -2.19}, "film": {"formula": "K2Se", "space_group": "Fm-3m", "lattice_lengths_A": [7.636, 7.636, 7.636], "face": "(111)", "cells_in_the_ending": 1, "outer_planes_before_relaxing": "K, Se at 1.1 Å, K at 2.2 Å", "on_the_relaxed_bare_face": "each element's outermost atom lies at a depth of 0.0 Å for K and 1.1 Å for Se", "note": "The lattice lengths are the unstrained crystal's, and the bare levels the strained film's.", "hse06_gap_eV": 2.96, "r2scan_rvv10_gap_without_spin_orbit_coupling_eV": 2.48, "spin_orbit_coupling_included": true, "bare_ionisation_energy_eV": 3.74, "bare_electron_affinity_eV": 0.78}, "fit": "1 cell of K₂Se(111) on 4 of BeO(0001)A, with [01-1] along [11-20], in 25.0 Å² and 87 atoms; the film is strained by −0.4% and −0.4% in the plane and +0.5% along its normal", "values": {"valence_offset_eV": 2.53, "conduction_offset_eV": -4.1, "work_of_separation_J_per_m2": 0.85, "shortest_distance_across_A": 2.65, "interface_dipole_eV": -1.14, "alignment": "straddling (type I), with the lower conduction edge in K₂Se and the higher valence edge in K₂Se"}, "standard_errors": {"valence_offset_eV": 0.22, "conduction_offset_eV": 0.22, "interface_dipole_eV": 0.22}, "definitions": {"valence_offset_eV": "The film's valence edge less the substrate's.", "conduction_offset_eV": "The film's conduction edge less the substrate's.", "work_of_separation_J_per_m2": "The energy to part the interface into two relaxed slabs, with the film still strained.", "shortest_distance_across_A": "The shortest distance between an atom of the substrate and one of the film.", "interface_dipole_eV": "How far joining raises the film's levels against the substrate's, from where a common vacuum level puts them.", "standard_errors": "Rough allowances for tied endings, a field in a slab, charge in r²SCAN's bands or a semimetal's gap on the k-mesh. They aren't statistical, and leave out the method's own error."}, "search": ["the learned potential PET-MAD, with D3's dispersion, relaxed 32 placings of 2 pairs of endings, and has a work of separation of 0.99 J/m² for this one", "BeO(0001)A is made neutral by a partly filled outer plane, and ends, before relaxing and in 4 cells of its face, in Be₃, O₄ at 0.5 Å, Be₄ at 2.2 Å, O₄ at 2.7 Å", "K₂Se ends, before relaxing and in one cell of its face, in K, Se at 1.1 Å, K at 2.2 Å"], "other_endings": ["in the same DFT with BeO ending in O, Be₄ at 1.7 Å, O₄ at 2.2 Å, which ranks 0.91 J/m² behind: valence offset +5.28 eV, conduction offset −1.35 eV, dipole −0.84 eV and work of separation 0.40 J/m², with a bare ionisation energy of 9.86 eV for BeO and K–O nearest across (its joined cell's furthest atom, of O, moved 1.63 Å; less sure, for a field in a slab, next to no gap in the joined cell, states deep in a bare slab's gap, a rearranged joined cell and a rearranged bare slab)"], "bonding": "shortest distance across 2.65 Å (K–O, the film's atom first); contacts within 1.17 times their covalent radii and 0.7 Å of both atoms' shortest: K–O 12.0 per nm² at 2.65 Å, K–Be 24.0 per nm² at 3.28 Å", "structure": {"cell_A": [[5.377, 0.0, 0.0], [-2.689, 4.657, 0.0], [0.0, 0.0, 53.76]], "symbols": "Be O O O O Be Be Be Be O O O O Be Be Be Be O O O O Be Be Be Be O O O O Be Be Be Be O O O O Be Be Be Be O O O O Be Be Be Be O O O O Be Be Be Be O O O O Be Be Be Be O O O O Be Be Be K Se K K Se K K Se K K Se K K Se K", "substrate_atoms": 72, "positions_from_the_learned_potential_A": [[-1.34, 2.33, 6.71], [4.03, 0.87, 7.28], [2.77, 3.06, 7.28], [1.34, 0.78, 7.44], [-0.08, 3.06, 7.28], [1.34, 3.88, 7.67], [2.6, 1.5, 7.93], [-1.34, 3.99, 7.93], [0.09, 1.5, 7.93], [1.34, 3.88, 9.42], [2.69, 1.55, 9.54], [-1.35, 3.88, 9.54], [-0.0, 1.55, 9.55], [4.03, 0.77, 10.04], [2.68, 3.11, 10.04], [1.34, 0.78, 10.08], [0.01, 3.11, 10.04], [4.03, 0.78, 11.69], [2.69, 3.1, 11.69], [1.34, 0.78, 11.69], [-0.0, 3.1, 11.69], [1.34, 3.88, 12.23], [2.69, 1.55, 12.23], [-1.34, 3.88, 12.23], [-0.0, 1.55, 12.23], [1.34, 3.88, 13.88], [2.69, 1.55, 13.88], [-1.34, 3.88, 13.88], [-0.0, 1.55, 13.88], [4.03, 0.78, 14.41], [2.69, 3.1, 14.41], [1.34, 0.78, 14.41], [-0.0, 3.1, 14.41], [4.03, 0.78, 16.06], [2.69, 3.1, 16.06], [1.34, 0.78, 16.06], [-0.0, 3.1, 16.06], [1.34, 3.88, 16.59], [2.69, 1.55, 16.59], [-1.34, 3.88, 16.59], [-0.0, 1.55, 16.59], [1.34, 3.88, 18.24], [2.69, 1.55, 18.24], [-1.34, 3.88, 18.24], [-0.0, 1.55, 18.24], [4.03, 0.78, 18.78], [2.69, 3.1, 18.78], [1.34, 0.78, 18.78], [-0.0, 3.1, 18.78], [4.03, 0.78, 20.43], [2.69, 3.1, 20.43], [1.34, 0.78, 20.43], [-0.0, 3.1, 20.43], [1.34, 3.88, 20.96], [2.69, 1.55, 20.96], [-1.34, 3.88, 20.96], [-0.0, 1.55, 20.96], [1.34, 3.88, 22.61], [2.69, 1.55, 22.62], [-1.34, 3.88, 22.62], [0.0, 1.55, 22.62], [4.03, 0.74, 23.17], [2.66, 3.12, 23.17], [1.35, 0.78, 23.05], [0.03, 3.12, 23.17], [4.03, 0.83, 24.8], [2.73, 3.08, 24.8], [1.34, 0.78, 24.77], [-0.05, 3.08, 24.8], [2.71, 1.56, 24.96], [-1.34, 3.85, 24.96], [-0.03, 1.57, 24.96], [1.36, 3.86, 47.05], [-1.33, 2.31, 45.96], [1.36, 0.77, 44.82], [-1.33, 2.31, 42.63], [1.36, 0.76, 41.52], [1.36, 3.86, 40.42], [1.36, 0.76, 38.2], [1.36, 3.86, 37.1], [-1.33, 2.31, 35.99], [1.36, 3.86, 33.77], [-1.33, 2.31, 32.67], [1.36, 0.76, 31.49], [-1.33, 2.32, 29.29], [1.35, 0.76, 28.25], [1.35, 3.88, 26.94]], "relaxed_positions_A": [[-1.34, 2.33, 6.71], [4.03, 0.87, 7.28], [2.77, 3.06, 7.28], [1.34, 0.78, 7.44], [-0.08, 3.06, 7.28], [1.34, 3.88, 7.67], [2.6, 1.5, 7.93], [-1.34, 3.99, 7.93], [0.09, 1.5, 7.93], [1.34, 3.88, 9.42], [2.69, 1.55, 9.54], [-1.35, 3.88, 9.54], [-0.0, 1.55, 9.55], [4.03, 0.77, 10.04], [2.68, 3.11, 10.04], [1.34, 0.78, 10.08], [0.01, 3.11, 10.04], [4.03, 0.78, 11.69], [2.69, 3.1, 11.69], [1.34, 0.78, 11.69], [0.0, 3.1, 11.69], [1.34, 3.88, 12.23], [2.69, 1.55, 12.23], [-1.34, 3.88, 12.23], [0.0, 1.55, 12.23], [1.34, 3.88, 13.88], [2.69, 1.55, 13.88], [-1.34, 3.88, 13.88], [0.0, 1.55, 13.88], [4.03, 0.78, 14.41], [2.69, 3.1, 14.41], [1.34, 0.78, 14.41], [0.0, 3.1, 14.41], [4.03, 0.78, 16.06], [2.69, 3.1, 16.06], [1.34, 0.78, 16.06], [0.0, 3.1, 16.06], [1.34, 3.88, 16.59], [2.69, 1.55, 16.59], [-1.34, 3.88, 16.59], [0.0, 1.55, 16.59], [1.34, 3.88, 18.24], [2.69, 1.55, 18.24], [-1.34, 3.88, 18.24], [0.0, 1.55, 18.24], [4.03, 0.78, 18.78], [2.69, 3.1, 18.78], [1.34, 0.78, 18.78], [0.0, 3.1, 18.78], [4.03, 0.78, 20.43], [2.69, 3.1, 20.43], [1.34, 0.78, 20.43], [0.0, 3.1, 20.43], [1.34, 3.88, 20.96], [2.69, 1.55, 20.96], [-1.34, 3.88, 20.96], [0.0, 1.55, 20.96], [1.34, 3.88, 22.6], [2.69, 1.55, 22.6], [-1.34, 3.88, 22.6], [-0.0, 1.55, 22.6], [4.03, 0.75, 23.18], [2.66, 3.12, 23.18], [1.34, 0.78, 23.06], [0.02, 3.12, 23.18], [4.03, 0.84, 24.81], [2.74, 3.07, 24.81], [1.34, 0.78, 24.72], [-0.05, 3.07, 24.81], [2.7, 1.56, 25.03], [-1.34, 3.86, 25.03], [-0.02, 1.56, 25.03], [1.35, 3.87, 46.73], [-1.34, 2.32, 45.64], [1.35, 0.77, 44.5], [-1.33, 2.32, 42.31], [1.35, 0.77, 41.21], [1.35, 3.87, 40.1], [1.35, 0.77, 37.89], [1.35, 3.87, 36.78], [-1.33, 2.32, 35.67], [1.35, 3.87, 33.46], [-1.33, 2.32, 32.35], [1.35, 0.77, 31.25], [-1.34, 2.32, 29.02], [1.35, 0.77, 27.92], [1.35, 3.88, 26.91]], "largest_force_eV_per_A": 0.033}, "notes_on_the_results": {"warnings": ["The slab of BeO carries a field, by which its levels are put 1.45 eV higher at the interface than in its middle. The values are less sure for that.", "Alone, the slab of BeO has states deep in its gap, as a face that isn't fully reconstructed does. Its bare levels, the dipole and the work may therefore be far from a real surface's, and so may the line-up where the crystals hardly bond."]}, "run_times": ["structure search with the learned potential PET-MAD and D3 (87 atoms): 316 s on 16 vCPUs (AMD EPYC).", "r²SCAN+rVV10 potentials and edges of a bulk crystal in our DFT code, 2 runs (3 to 4 atoms): 3 to 5 s each on 16 vCPUs (AMD EPYC).", "HSE06 band edges of a bulk crystal in our DFT code, 2 runs (3 to 4 atoms): 4 to 11 s each on 16 vCPUs (AMD EPYC).", "r²SCAN+rVV10 relaxation of a slab in our DFT code (87 atoms): 449 s on 16 vCPUs (Intel Xeon).", "r²SCAN+rVV10 single point of a slab in our DFT code, 5 runs (15 to 87 atoms): 17 to 102 s each on 16 vCPUs (Intel Xeon).", "r²SCAN+rVV10 relaxation of a slab in our DFT code, 4 runs (15 to 87 atoms): 19 to 189 s each on 16 vCPUs (AMD EPYC, Intel Xeon)."]}